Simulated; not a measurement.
{"series": "Wet etching by water, helped by HF, with 3 further water molecules: Si–N(SiH₃)₂, with NH₂ or OH on the centre", "what_changes": "the number of OH groups on the centre", "about": "These values are gathered from the members' own records, and the series may have further members that aren't given here. A pair of members is compared in the methods that have both. The methods disagree on it if two put it in opposite orders, each by more than any stated margin, and it's otherwise too close to tell if one is within that margin. Signs are counted likewise. A percentage is null where the mean size is within the margin. Agreement between methods doesn't show that they're right.", "quantities": [{"quantity": "the free-energy barrier at 25 °C, in kJ/mol, as the largest rise from the separate reactants, their complex or an intermediate", "methods_and_checks": ["Each cluster is a free molecule, whose name gives the bond that breaks after a dash, or as atoms 1 and 2 of its SMILES, and one step's rate isn't a film's etch rate. The functionals' values are def2-TZVPD single points by PySCF 2.15.1, in SMD water unless another continuum is named, on B3LYP-D4's structures, which a learned potential proposed, and with B3LYP-D4's vibrations. Any CCSD(T) is Psi4 1.11's DLPNO, with MP2's correction to the basis limit and ωB97M-V's solvation. The separate reactants are the cluster alone, and the etchant with its waters, each at 1 mol/L but for water, which is pure. Every method's barrier is along the path whose top is the lowest found by ωB97M-V, though it may start from a minimum beside that path, and every method's highest free energy is on that same path, which needn't be the lowest by the other methods. These calculations missed their check against measurements. ωB97M-V's barriers are 13 kJ/mol (17%) off on average for molecules in water, and order 49 of 53 clearly different pairs rightly, but its differences are about as far off as the measured ones are large. Against films' etch rates it's 27 kJ/mol (30%) off for Si, Ge and their compounds, and 44 (54%) too low for metals' oxides. It orders only 24 of 35 clear pairs of films rightly, and wrongly makes nitride faster than silica in dilute HF, and Ge slower than Si in H₂O₂.", "Water's own path also runs in such a bath, so a barrier above water's doesn't mean that this etchant slows the step."]}, {"quantity": "the path's highest free energy above the separate reactants at 25 °C, in kJ/mol", "methods_and_checks": ["Each cluster is a free molecule, whose name gives the bond that breaks after a dash, or as atoms 1 and 2 of its SMILES, and one step's rate isn't a film's etch rate. The functionals' values are def2-TZVPD single points by PySCF 2.15.1, in SMD water unless another continuum is named, on B3LYP-D4's structures, which a learned potential proposed, and with B3LYP-D4's vibrations. Any CCSD(T) is Psi4 1.11's DLPNO, with MP2's correction to the basis limit and ωB97M-V's solvation. The separate reactants are the cluster alone, and the etchant with its waters, each at 1 mol/L but for water, which is pure. Every method's barrier is along the path whose top is the lowest found by ωB97M-V, though it may start from a minimum beside that path, and every method's highest free energy is on that same path, which needn't be the lowest by the other methods. These calculations missed their check against measurements. ωB97M-V's barriers are 13 kJ/mol (17%) off on average for molecules in water, and order 49 of 53 clearly different pairs rightly, but its differences are about as far off as the measured ones are large. Against films' etch rates it's 27 kJ/mol (30%) off for Si, Ge and their compounds, and 44 (54%) too low for metals' oxides. It orders only 24 of 35 clear pairs of films rightly, and wrongly makes nitride faster than silica in dilute HF, and Ge slower than Si in H₂O₂.", "Water's own path also runs in such a bath, so a barrier above water's doesn't mean that this etchant slows the step."], "members": [{"member": "Si(NH₂)₃–N(SiH₃)₂", "ωB97M-V": 31.7, "PBE0-D3(BJ)": 29.5, "r²SCAN-D4": 26.8, "LC-ωPBE-D3(BJ)": 26.8, "ωB97M-V in C-PCM": 40.1}, {"member": "Si(OH)₃–N(SiH₃)₂", "ωB97M-V": 80.5, "PBE0-D3(BJ)": 84.8, "r²SCAN-D4": 77.3, "LC-ωPBE-D3(BJ)": 84.6, "ωB97M-V in C-PCM": 80.2}], "agreement": {"margin": 4.0, "all methods": {"on_each_member's_sign": {"agree": 2, "disagree": 0}, "on_each_pair's_order": {"agree": 1, "disagree": 0}}, "PBE0-D3(BJ) against ωB97M-V": {"on_each_member's_sign": {"agree": 2, "disagree": 0}, "on_each_pair's_order": {"agree": 1, "disagree": 0}, "mean_difference": 1.05, "mean_absolute_difference_as_percent_of_the_mean_size": 5.8, "mean_absolute_difference_in_changes_between_members_as_percent_of_their_mean_size": 13.3}, "r²SCAN-D4 against ωB97M-V": {"on_each_member's_sign": {"agree": 2, "disagree": 0}, "on_each_pair's_order": {"agree": 1, "disagree": 0}, "mean_difference": -4.05, "mean_absolute_difference_as_percent_of_the_mean_size": 7.2, "mean_absolute_difference_in_changes_between_members_as_percent_of_their_mean_size": 3.5}, "LC-ωPBE-D3(BJ) against ωB97M-V": {"on_each_member's_sign": {"agree": 2, "disagree": 0}, "on_each_pair's_order": {"agree": 1, "disagree": 0}, "mean_difference": -0.4, "mean_absolute_difference_as_percent_of_the_mean_size": 8.0, "mean_absolute_difference_in_changes_between_members_as_percent_of_their_mean_size": 18.4}, "ωB97M-V in C-PCM against ωB97M-V": {"on_each_member's_sign": {"agree": 2, "disagree": 0}, "on_each_pair's_order": {"agree": 1, "disagree": 0}, "mean_difference": 4.05, "mean_absolute_difference_as_percent_of_the_mean_size": 7.8, "mean_absolute_difference_in_changes_between_members_as_percent_of_their_mean_size": 17.8}}}]}